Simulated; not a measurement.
{"material": "Pm-3m Ni₃Si(110) on Cmcm Al₂TiO₅(010)", "family": "metals on semiconductors and insulators", "design": {"substrate": "Al2TiO5", "film": "Ni3Si", "fit": 1}, "method": "One abrupt interface between two stoichiometric slabs in vacuum, at 0 K, with the film strained to the substrate. Indices are on the axes of each space group's standard setting. Each crystal was relaxed beforehand in r²SCAN+rVV10 in VASP. The learned potential PET-MAD ranked its faces and endings, and with D3 chose the arrangement, and but for magnetic metals and some other magnets set the film's thinning and inner displacements and each slab's far face, which DFT holds as they are. r²SCAN+rVV10 in our DFT code (PAW, 480 eV, dipole correction) relaxed up to 6 Å on each side of the interface, and the same atoms of each slab alone, for up to three pairs of endings. The values are those of the pair with the highest work of separation less the cost of its two cuts, which is the potential's less what the bare slabs gain in DFT. Band edges are those of the unstrained bulk crystals in HSE06, plus any spin–orbit shift from r²SCAN in VASP, lined up by the atoms' potentials in each slab's middle, and followed to the interface along any field there.", "check_against_measurements": {"summary": "The barriers were compared with published measurements on 249 pairs, whatever face was measured and with a pair's two barriers related by its measured gap, and were 0.45 eV off for electrons and 0.53 for holes (root mean square), with the largest misses on wide gaps. Their differences between two substrates under one metal beat predicting none, though for electrons only narrowly without the gaps of over 5 eV, but those between two metals on one substrate didn't: they were 0.44 eV off against 0.38, though 70% of those measured at 0.2 eV or more had the right sign. The works were compared with those of 62 pairs, mostly from liquid drops on ceramics or glass and then raised by 28% (the median by which the solid metals' calculated surface energies exceed their liquids' measured surface tensions), and were 0.76 J/m² too high on average, most of all on nitrides, SiC and diamond, and their differences were worse than predicting none (1.04 against 0.54 J/m²). The dipole is unchecked. Where two metals' barriers were calculated to differ by 0.65 eV or more, the measured difference was typically a third of that, so a ranking of metals is the calculation's, and may not hold in real contacts. The 25 electron barriers that were calculated at 0.6 eV or less, with 1.5 eV or more for holes, were 0.5 eV too low on average. About a fifth of the library was added after this comparison: most of its magnets, ordered alloys and semimetals, every crystal of over 24 atoms, and those with Pr, Nd or a noble gas. Eleven electron barriers with those metals, seven of them Cr's, were then 0.77 eV off, or 0.43 without Cr on BN, which was 2.2 eV too low. Three more were stopped unfinished.", "properties": {"electron barrier": {"bar": "missed, with an error in a change of substrate of 0.63 eV, against a bar of 0.40 and 1.31 for predicting no change", "least_change_taken_as_resolved": "0.65 eV"}, "hole barrier": {"bar": "missed, with an error in a change of substrate of 0.80 eV, against a bar of 0.40 and 1.71 for predicting no change", "least_change_taken_as_resolved": "0.8 eV"}}, "failed": {"a barrier's change between two metals on one substrate": "an error of 0.44 eV, against a bar of 0.40 and 0.38 for predicting no change", "work of separation": "an error in a change of 1.04 J/m², against a bar of 0.45 and 0.54 for predicting no change"}}, "known_limit": "Against measurements of liquid metals on crystals with a gap, this method's works of separation did worse than predicting no change. They are those of ideal, clean faces, and can be many times the measured ones, above all on diamond, SiC and nitrides. Our DFT code often warns that a k-mesh, which is shifted off Γ, lacks the crystal's symmetry. For 107 bulk crystals with that warning, the HSE06 gaps were within 0.1 eV of VASP's. Its effect on the slabs is untested.", "warnings": ["Nothing tests how far the two crystals would react in time, or whether this interface could be grown. Other faces, endings or oxygen contents can give very different values."], "substrate": {"formula": "Al2TiO5", "space_group": "Cmcm", "lattice_lengths_A": [3.59, 9.327, 9.641], "face": "(010)", "cells_in_the_ending": 1, "outer_planes_before_relaxing": "O₂, Al₂ at 0.9 Å, TiO₂ at 1.3 Å, O₂ at 1.9 Å", "on_the_relaxed_bare_face": "each element's outermost atom lies at a depth of 0.0 Å for O, 1.0 Å for Ti and 1.1 Å for Al", "hse06_gap_eV": 4.72, "r2scan_rvv10_gap_without_spin_orbit_coupling_eV": 3.43, "spin_orbit_coupling_included": false, "bare_ionisation_energy_eV": 9.01, "bare_electron_affinity_eV": 4.29}, "film": {"formula": "Ni3Si", "space_group": "Pm-3m", "lattice_lengths_A": [3.458, 3.458, 3.458], "face": "(110)", "cells_in_the_ending": 1, "outer_planes_before_relaxing": "Ni₂, NiSi at 1.2 Å, Ni₂ at 2.4 Å", "on_the_relaxed_bare_face": "each element's outermost atom lies at a depth of 0.0 Å for Ni and 1.0 Å for Si", "note": "The lattice lengths are the unstrained crystal's, and the bare levels the strained film's.", "bare_work_function_eV": 4.37}, "fit": "2 cells of Ni₃Si(110) on 1 of Al₂TiO₅(010), with [001] along [100], in 34.6 Å² and 104 atoms; the film is strained by +3.8% and −1.4% in the plane and −0.8% along its normal", "values": {"electron_barrier_eV": 0.62, "hole_barrier_eV": 4.1, "work_of_separation_J_per_m2": 1.59, "shortest_distance_across_A": 1.87, "interface_dipole_eV": -0.54}, "standard_errors": {}, "definitions": {"electron_barrier_eV": "The substrate's conduction edge less the Fermi level.", "hole_barrier_eV": "The Fermi level less the substrate's valence edge.", "work_of_separation_J_per_m2": "The energy to part the interface into two relaxed slabs, with the film still strained.", "shortest_distance_across_A": "The shortest distance between an atom of the substrate and one of the film.", "interface_dipole_eV": "How far joining raises the film's levels against the substrate's, from where a common vacuum level puts them."}, "search": ["the learned potential PET-MAD, with D3's dispersion, relaxed 30 placings of 3 pairs of endings, and has a work of separation of 1.72 J/m² for this one", "Al₂TiO₅ ends, before relaxing and in one cell of its face, in O₂, Al₂ at 0.9 Å, TiO₂ at 1.3 Å, O₂ at 1.9 Å", "Ni₃Si ends, before relaxing and in one cell of its face, in Ni₂, NiSi at 1.2 Å, Ni₂ at 2.4 Å"], "other_endings": ["in the same DFT with Ni₃Si ending in NiSi, Ni₂ at 1.2 Å, NiSi at 2.4 Å, which ranks 0.47 J/m² behind: electron barrier 0.55 eV, hole barrier 4.18 eV, dipole −0.07 eV and work of separation 1.13 J/m², with a bare work function of 4.77 eV for Ni₃Si and Si–O nearest across (its joined cell's furthest atom, of Si, moved 0.22 Å; less sure, for charge in r²SCAN's own bands)", "in the same DFT with Ni₃Si ending in Ni, NiSi at 1.2 Å, Ni₂ at 2.4 Å (the cut goes through a plane of Ni₂, and leaves it partly filled, with Ni), which ranks 0.63 J/m² behind: electron barrier 0.41 eV, hole barrier 4.31 eV, dipole −0.59 eV and work of separation 1.20 J/m², with a bare work function of 4.11 eV for Ni₃Si and Si–O nearest across (its joined cell's furthest atom, of Ni, moved 2.78 Å; less sure, for charge in r²SCAN's own bands, a rearranged joined cell and a rearranged bare slab)"], "bonding": "shortest distance across 1.87 Å (Ni–O, the film's atom first); contacts within 1.17 times their covalent radii and 0.7 Å of both atoms' shortest: Ni–O 8.7 per nm² at 1.87–2.07 Å, Ni–Al 2.9 per nm² at 2.50 Å", "structure": {"cell_A": [[3.59, 0.0, 0.0], [0.0, 9.641, 0.0], [0.0, 0.0, 43.2]], "symbols": "O O Al Al Ti O O O O O O Ti Al Al O O O O Al Al Ti O O O O O O Ti Al Al O O O O Al Al Ti O O O O O O Ti Al Al O O O O Al Al Ti O O O O O O Ti Al Al O O Ni Si Ni Ni Ni Si Ni Ni Ni Si Ni Ni Ni Si Ni Ni Ni Si Ni Ni Ni Si Ni Ni Ni Si Ni Ni Ni Si Ni Ni Ni Si Ni Ni Ni Si Ni Ni", "substrate_atoms": 64, "positions_from_the_learned_potential_A": [[3.59, 3.85, 6.55], [3.59, 0.97, 6.56], [3.59, 9.21, 7.63], [3.59, 5.26, 7.63], [3.59, 2.41, 7.58], [1.79, 5.52, 7.82], [1.79, 8.95, 7.83], [3.59, 7.23, 8.28], [1.79, 2.41, 8.51], [3.59, 4.2, 9.14], [3.59, 0.62, 9.14], [1.79, 7.23, 9.1], [1.79, 0.65, 9.51], [1.79, 4.17, 9.51], [1.79, 5.93, 10.37], [1.79, 8.53, 10.37], [1.79, 3.68, 11.24], [1.79, 1.14, 11.24], [1.8, 9.1, 12.12], [1.8, 5.36, 12.12], [1.8, 2.41, 12.53], [0.0, 5.46, 12.55], [0.0, 9.0, 12.55], [1.8, 7.23, 13.0], [0.0, 2.41, 13.28], [1.8, 4.18, 13.72], [1.8, 0.64, 13.72], [0.0, 7.23, 13.75], [0.0, 0.54, 14.16], [0.0, 4.28, 14.16], [0.0, 5.95, 15.06], [0.0, 8.51, 15.06], [3.59, 3.69, 15.89], [3.59, 1.13, 15.89], [3.59, 9.1, 16.78], [3.59, 5.36, 16.78], [0.0, 2.41, 17.2], [1.8, 5.46, 17.22], [1.8, 9.0, 17.22], [0.0, 7.23, 17.66], [1.8, 2.41, 17.95], [3.59, 4.18, 18.39], [3.59, 0.64, 18.39], [1.8, 7.23, 18.41], [1.8, 0.54, 18.83], [1.8, 4.28, 18.83], [1.8, 5.95, 19.73], [1.79, 8.51, 19.72], [1.79, 3.71, 20.58], [1.8, 1.11, 20.58], [1.8, 9.06, 21.44], [1.8, 5.4, 21.44], [1.8, 2.41, 21.83], [0.0, 5.45, 21.91], [0.0, 9.01, 21.89], [1.8, 7.23, 22.37], [0.0, 2.42, 22.61], [1.8, 4.14, 23.11], [1.8, 0.69, 23.12], [0.0, 7.23, 23.14], [0.0, 0.58, 23.45], [0.0, 4.24, 23.44], [3.59, 5.84, 24.42], [0.0, 8.61, 24.35], [1.8, 5.85, 36.65], [1.8, 3.44, 36.58], [3.59, 2.24, 35.6], [3.59, 4.63, 35.6], [1.79, 3.43, 34.29], [1.8, 5.84, 34.34], [3.59, 4.64, 33.14], [3.59, 2.22, 33.14], [1.8, 5.84, 31.93], [1.8, 3.43, 31.93], [3.59, 2.23, 30.73], [3.59, 4.64, 30.72], [1.79, 3.43, 29.5], [1.8, 5.83, 29.54], [0.0, 4.61, 28.32], [0.0, 2.23, 28.33], [1.79, 5.84, 27.22], [1.8, 3.44, 26.93], [0.0, 2.25, 25.94], [3.59, 4.65, 25.95], [1.8, 1.03, 36.65], [1.8, 8.26, 36.58], [3.59, 7.06, 35.6], [3.59, 9.45, 35.6], [1.79, 8.25, 34.29], [1.8, 1.02, 34.34], [3.59, 9.46, 33.14], [3.59, 7.04, 33.14], [1.8, 1.02, 31.93], [1.8, 8.25, 31.93], [3.59, 7.04, 30.73], [3.59, 9.46, 30.75], [1.79, 8.26, 29.54], [1.8, 1.04, 29.51], [3.59, 9.49, 28.36], [3.59, 7.07, 28.34], [1.8, 1.04, 27.14], [1.8, 8.24, 27.13], [3.59, 7.05, 25.98], [0.0, 9.42, 26.03]], "relaxed_positions_A": [[3.59, 3.85, 6.55], [3.59, 0.97, 6.56], [3.59, 9.21, 7.63], [3.59, 5.26, 7.63], [3.59, 2.41, 7.58], [1.79, 5.52, 7.82], [1.79, 8.95, 7.83], [3.59, 7.23, 8.28], [1.79, 2.41, 8.51], [3.59, 4.2, 9.14], [3.59, 0.62, 9.14], [1.79, 7.23, 9.1], [1.79, 0.65, 9.51], [1.79, 4.17, 9.51], [1.79, 5.93, 10.37], [1.79, 8.53, 10.37], [1.79, 3.68, 11.24], [1.79, 1.14, 11.24], [1.8, 9.1, 12.12], [1.8, 5.36, 12.12], [1.8, 2.41, 12.53], [0.0, 5.46, 12.55], [0.0, 9.0, 12.55], [1.8, 7.23, 13.0], [0.0, 2.41, 13.28], [1.8, 4.18, 13.72], [1.8, 0.64, 13.72], [0.0, 7.23, 13.75], [0.0, 0.54, 14.16], [0.0, 4.28, 14.16], [0.0, 5.95, 15.06], [0.0, 8.51, 15.06], [3.59, 3.69, 15.89], [3.59, 1.13, 15.89], [3.59, 9.1, 16.78], [3.59, 5.36, 16.78], [0.0, 2.41, 17.2], [1.8, 5.46, 17.22], [1.8, 9.0, 17.22], [0.0, 7.23, 17.66], [1.8, 2.41, 17.95], [3.59, 4.18, 18.39], [3.59, 0.64, 18.39], [1.8, 7.23, 18.41], [1.8, 0.54, 18.83], [1.8, 4.28, 18.83], [1.8, 5.95, 19.72], [1.8, 8.51, 19.71], [1.8, 3.69, 20.55], [1.8, 1.12, 20.56], [1.8, 9.07, 21.44], [1.8, 5.37, 21.45], [1.8, 2.41, 21.85], [0.0, 5.42, 21.89], [0.0, 9.02, 21.87], [1.8, 7.22, 22.34], [0.0, 2.4, 22.62], [1.8, 4.14, 23.07], [1.8, 0.67, 23.08], [0.0, 7.21, 23.13], [0.0, 0.55, 23.45], [0.0, 4.24, 23.47], [3.59, 5.86, 24.41], [0.0, 8.59, 24.35], [1.8, 5.86, 36.67], [1.8, 3.45, 36.59], [3.59, 2.26, 35.62], [3.59, 4.65, 35.62], [1.8, 3.45, 34.3], [1.8, 5.86, 34.36], [3.59, 4.66, 33.16], [3.59, 2.24, 33.16], [1.8, 5.86, 31.95], [1.8, 3.45, 31.95], [3.59, 2.25, 30.74], [3.59, 4.66, 30.72], [1.8, 3.44, 29.49], [1.8, 5.85, 29.55], [0.0, 4.6, 28.29], [0.0, 2.22, 28.32], [1.8, 5.87, 27.24], [1.8, 3.47, 26.95], [0.0, 2.32, 25.93], [3.59, 4.71, 25.92], [1.8, 1.04, 36.67], [1.8, 8.27, 36.59], [3.59, 7.08, 35.62], [3.59, 9.47, 35.62], [1.8, 8.27, 34.3], [1.8, 1.04, 34.36], [3.59, 9.48, 33.16], [3.59, 7.06, 33.16], [1.8, 1.04, 31.95], [1.8, 8.27, 31.95], [3.59, 7.07, 30.77], [3.59, 9.49, 30.76], [1.8, 8.28, 29.57], [1.8, 1.04, 29.52], [3.59, 9.48, 28.36], [3.59, 7.06, 28.39], [1.8, 1.06, 27.12], [1.8, 8.28, 27.18], [3.59, 7.13, 26.06], [0.0, 9.47, 26.0]], "largest_force_eV_per_A": 0.034}, "run_times": ["structure search with the learned potential PET-MAD and D3 (104 atoms): 189 s on 16 vCPUs (Intel Xeon).", "r²SCAN+rVV10 potentials and edges of a bulk crystal in our DFT code (16 atoms): 7 s on 16 vCPUs (AMD EPYC).", "HSE06 band edges of a bulk crystal in our DFT code (16 atoms): 11 s on 16 vCPUs (AMD EPYC).", "r²SCAN+rVV10 relaxation of a slab in our DFT code, 7 runs (40 to 104 atoms): 39 to 684 s each on 16 vCPUs (AMD EPYC, Intel Xeon).", "r²SCAN+rVV10 single point of a slab in our DFT code, 7 runs (40 to 104 atoms): 37 to 252 s each on 16 vCPUs (AMD EPYC, Intel Xeon)."]}